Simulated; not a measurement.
{"film": "amorphous In–Ga–Zn oxide (In:Ga:Zn = 10:1:1)", "defect": "one F in place of an O", "series": "F atoms in place of O in amorphous In–Ga–Zn oxide (In:Ga:Zn = 10:1:1), from site to site", "method": "Plane-wave PAW DFT in our DFT code, at the one k-point (¼, ¼, ¼) and at the film's own fixed lattice. r²SCAN found the structures, with the middle of a smooth cutoff at 330 eV in the searches and then at 540 eV. HSE06, DD-PBE0 and HISS are single points at those structures, at 510 eV. DD-PBE0 has 1/ε∞ = 0.25 of exact exchange, by the film's calculated ε∞, and HISS is a double range-separated hybrid. An even number of electrons was relaxed without spin, and then tested for a lower magnetic state in r²SCAN, but not in the hybrids. \"HSE06, relaxed\" is no single point, but has each structure converged again in HSE06. At each charge DFT relaxed starting structures about the site. Where a first round of those gave a form of the wanted sort, with an even number of electrons, a learned potential proposed more. The lowest form of that sort was taken, which needn't be the lowest in the cell. Where hops were searched, it then settled, step by step, into any lower minimum that it reaches with its charge kept, either over less than 0.2 eV or, if that minimum is no hop away, by a way no higher than its lowest hop. The film wasn't annealed about it. At +1 it's the ion F⁻ at the chosen O's site, or within 2.5 Å of it. At −1, r²SCAN searched for a form that traps two further electrons on metals, of which one lies within 4.2 Å of that site or of the ion. Where there is none, or the level (+1/−1) lies over the conduction edge, it's a shallow donor as far as this search shows, and any such trap is at most metastable. Its starts had the ion at or beside its site, so that form and level are for an ion that has had no time to diffuse away. Parting into a neutral vacancy and a distant ion is often lower, and is estimated apart, where both were calculated. That adds the vacancy's formation energy to that of the added ion that is its cell's lowest in r²SCAN, with no interaction or barrier. Charge 0 wasn't searched, since all three traps of one electron that we tested gave it to the band in a larger cell. A hop moves the defect by over 1.5 Å, or changes which anions are bonded to each other. It keeps its charge all the way, and in r²SCAN has a barrier back of at least 0.15 eV. Ways on which the charge leaves for a band weren't aimed at, and don't count. A move of under 2.5 Å counts only if the ion both loses a metal and gains one. Changing places with an O was hardly searched. A hop may only cross the void that it's in, and leaving that can take several times as much, so the lowest doesn't show how mobile it is. Its hops were aimed at places between the film's atoms. Most leave its own site vacant, though an O may move in. Those by way of a second vacancy, which may be far lower, weren't searched. A hop's barrier is r²SCAN's highest saddle over the start, with no zero-point energy or correction for images. Where it has several, those within 0.1 eV of that one were tested too, and some lower ones, as where its prefactor is large. Its rate adds the waiting time over any of them that lengthens the wait by a quarter or more in some method. An untested one may still be the slowest. A rate is along that one way, and counts no time in any minimum but the start. A hop's end may fall further. A single hop may be undone, so these aren't the activation energies of diffusion. Climbing-image nudged elastic bands (NEBs) ran towards the likeliest neighbouring minima. A saddle was sought at each hump, and any that converged was relaxed down both sides, until saddles, or NEBs with no hump, joined the two ends, or a few rounds had run. The lowest hops found are given, with each sort of end in turn. Rates are from harmonic transition-state theory with quantum modes and no thermal expansion, times Skodje and Truhlar's tunnelling factor for a parabolic barrier. A prefactor is one saddle's rate divided by exp(−barrier/kT), so it includes the zero-point energy, which the barrier leaves out. Every method's rate has r²SCAN's prefactor, in which any other mode within 15 cm⁻¹ of zero counts as 15. The modes are the whole cell's, at the lower cutoff. Structures and charges are r²SCAN's. A way that was still unjoined after a few rounds of NEBs was dropped, unless those put it under every joined hop, in which case more were run. In, Ga and Zn count as bonded to O, F or N within 2.65, 2.35 and 2.5 Å, and to Cl within 0.35 more. Two anions are bonded within 2.1 Å, or 2.3 with Cl. A metal's count of O leaves out an added O₂. Its bond to O is broken or made if it passes that length by 0.15 Å on both sides.", "film's_making": "The film is modelled by 7 cubic, periodic and stoichiometric cells of 177 atoms, with no surface and no hydrogen of their own. A learned potential cooled each from a melt, at 30 K/ps from 1,900 to 700 K, at no pressure. Most compositions were cooled more slowly, but those like this one then tend to crystallise. 1 more of this film's cells was dropped for beginning to crystallise. r²SCAN relaxed the cells to zero pressure, though a cube keeps a shear stress of about 1 GPa, and aged them: it put a vacancy (neutral, and +2) or a proton at each O, or a hydride beside each metal atom, relaxed, undid that and relaxed again, and kept any form that was over 0.04 eV lower with no O–O or metal–metal bond. A wider search can still find lower ones. A sputtered or ALD film isn't made so, and its structure may differ.", "known_errors": "At 14 sites of seven such defects in two compositions, r²SCAN's search was repeated with about twice the starts and paths. Two, of F and Cl in an O's place, found lower starts and hadn't ended. Of the others' 14 lowest barriers, eight stayed within 0.05 eV, and six fell, by 3 to 23%, so a lower hop is often missed. Converged again in cells four times as large, in r²SCAN at the lower cutoff, 13 barriers moved by 0.06 eV (root mean square; 4% of their mean), and one of them by about 20%. Another, which moves 26 atoms, didn't converge there. At the same structures, 94 r²SCAN barriers, none of them O₂'s, differed in VASP by 0.05 eV (root mean square; 4% of their mean), and the oxide ion's by 9%. Against the RPA at the same structures, 131 barriers of F, Cl, N₂ and the oxide ion differed by 8% in r²SCAN, 4% in HSE06, 5% in DD-PBE0 and 14% in HISS (root mean squares, over their mean of 1.3 eV). These defects' prefactors weren't tested, and nor was the harmonic approximation.", "lab_check": "We know of no measured barrier or rate that is surely this defect's, so these values are unchecked.", "cell": {"atoms": "In60 Ga6 Zn6 O105", "side_Å": 13.36, "film's_density_g/cm³": 6.57}, "site": "cell 4, site 117 (In3), an O that was chosen at random, apart from its cell's others", "charges": [{"charge": "+1", "start": {"it_is": "a fluoride ion", "its_anions": [{"atom": "F", "its_metals_(and_how_many_O_each_has)": "In at 2.25 Å (4 O), In at 2.29 Å (5 O), In at 2.31 Å (4 O)", "Bader_charge_e": -0.8}]}, "search": "18 relaxations at neighbouring places, 20 NEBs and 20 saddles, some of which may be the same", "hops": [{"hop": "F moves to another place", "its_move_Å": 3.01, "its_metals": {"kept": "none", "lost": "In3", "gained": "InZn"}, "from_its_site_at_the_start_and_the_end_Å": [0.4, 3.0], "an_O_ends_within_1_Å_of_where_it_was": false, "saddles_on_the_way": 1, "film's_change": {"furthest_move": "F by 3.01 Å", "move_over_0.5_Å": "1 F, 3 O and 1 Zn", "bonds_broken": "1 Zn–O", "bonds_made": "2 In–O"}, "saddle": {"its_unstable_mode_moves_most": "F", "its_anions": [{"atom": "F", "its_metals_(and_how_many_O_each_has)": "In at 2.10 Å (5 O)", "Bader_charge_e": -0.8}], "atoms_within_3.5_Å_of_the_moving_F_xyz": "F 0.00 0.00 0.00; In -0.21 1.02 -1.82; Zn -2.21 -1.00 -0.96; O -0.77 -1.08 -2.27; In 0.29 -2.46 -0.94; O -0.26 2.77 -0.67; O 2.21 -1.82 -0.01; O -1.52 -2.43 0.14; O -0.59 1.80 2.49; O 1.50 -0.60 2.86; O 1.77 1.38 -2.42; Ga 0.00 0.27 3.35; O -2.67 1.31 -1.84", "imaginary_wavenumber_cm⁻¹": 77}, "end": {"it_is": "a fluoride ion", "its_anions": [{"atom": "F", "its_metals_(and_how_many_O_each_has)": "Zn at 1.99 Å (3 O), In at 2.18 Å (5 O)", "Bader_charge_e": -0.79}]}, "end_over_the_start_eV": {"r²SCAN": 1.49, "HSE06": 1.57, "DD-PBE0": 1.57, "HISS": 1.73, "HSE06, relaxed": 1.54}, "barrier_eV": {"r²SCAN": 1.68, "HSE06": 1.74, "DD-PBE0": 1.75, "HISS": 1.9, "HSE06, relaxed": 1.69}, "barrier's_range_across_methods": {"eV": 0.22, "percent_of_their_mean": 13}, "zero-point_change_eV": -0.03, "rates": {"100 °C": {"prefactor_THz": 17.0, "log10_of_the_rate_per_second": {"r²SCAN": -9.4, "HSE06": -10.3, "DD-PBE0": -10.4, "HISS": -12.4, "HSE06, relaxed": -9.6}, "range_in_decades": 3.0}, "250 °C": {"prefactor_THz": 16.0, "log10_of_the_rate_per_second": {"r²SCAN": -2.9, "HSE06": -3.6, "DD-PBE0": -3.6, "HISS": -5.1, "HSE06, relaxed": -3.1}, "range_in_decades": 2.2}, "400 °C": {"prefactor_THz": 15.0, "log10_of_the_rate_per_second": {"r²SCAN": 0.6, "HSE06": 0.1, "DD-PBE0": 0.1, "HISS": -1.0, "HSE06, relaxed": 0.5}, "range_in_decades": 1.7}}}], "barriers_of_the_other_hops_that_were_found,_in_r²SCAN_at_the_lower_cutoff_eV": [1.78, 1.97, 2.18]}], "note_on_the_runs": "A run of rough relaxations has up to four, with the time of all and the steps of the longest.", "run_times": ["rough r²SCAN relaxations of a search, in our DFT code, 5 runs (177 atoms): 440 to 964 s each on 4 vCPUs (AMD EPYC, Intel Xeon).", "rough r²SCAN bands, with their saddles and descents, in our DFT code, 20 runs (177 atoms): 313 to 6,118 s each on 4 vCPUs (AMD EPYC, Intel Xeon).", "r²SCAN saddle search and single point, in our DFT code (177 atoms): 278 s on 8 vCPUs (AMD EPYC).", "single points in HSE06, DD-PBE0, HISS, with the search for lower states, in our DFT code, 2 runs (177 atoms): 61 to 69 s each on one H100.", "HSE06 saddle search and single point, in our DFT code (177 atoms): 46 s on one H100.", "r²SCAN relaxation and single point, in our DFT code (177 atoms): 239 s on 8 vCPUs (AMD EPYC).", "HSE06 relaxation and single point, in our DFT code (177 atoms): 25 s on one H100.", "the whole cell's rough r²SCAN force constants, by finite differences, in our DFT code, 2 runs (177 atoms): 237 to 266 s each on one H100."]}